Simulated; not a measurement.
{"formula": "SrSb2O6", "space_group": "P6_3/mcm", "property": "infrared spectrum", "method": {"name": "r²SCAN, from the harmonic vibrations at Γ and the Born charges", "program": "dft", "known_error": "In our tests of r²SCAN on 200 measured infrared and Raman lines of 41 crystals, half of the frequencies were within 1.6% and nine in ten within 7%, soft ones worst, but no intensity was compared with a measurement."}, "notes": ["Only a few kinds of bond are examined in naming a mode's motion, so it may also stretch others.", "The lines are at their harmonic, transverse frequencies. Stability away from Γ wasn't calculated. Intensities are areas, averaged over directions and for a mole of the formula as it's written. A relative one has the largest as 100, and is null where symmetry forbids the line. Brackets give the direction of the field that is absorbed. Only the main shares of the kinetic energy are given.", "The values leave out spin–orbit coupling.", "The remaining notes are on the crystal's structure and ground state.", "The gap in r²SCAN is typically 20 to 30% too narrow, by our tests."], "values": {"infrared_active_lines": 7, "strongest_line_cm-1": 533, "its_intensity_km_per_mol": 2250, "total_intensity_km_per_mol": 5209, "highest_polar_longitudinal_frequency_cm-1": 695, "lines": [{"frequency_cm-1": 53, "symmetry": "E2u", "relative_intensity": null, "raman_active": false, "kinetic_energy": "Sb 71%, O 29%"}, {"frequency_cm-1": 100, "symmetry": "B1u", "relative_intensity": null, "raman_active": false, "kinetic_energy": "Sb 72%, O 28%"}, {"frequency_cm-1": 114, "symmetry": "E2g", "relative_intensity": null, "raman_active": true, "kinetic_energy": "Sr 99%"}, {"frequency_cm-1": 131, "symmetry": "E1u (⊥ c)", "relative_intensity": 6, "raman_active": false, "kinetic_energy": "Sr 79%"}, {"frequency_cm-1": 143, "symmetry": "A2u (∥ c)", "relative_intensity": 7, "raman_active": false, "kinetic_energy": "Sr 69%, O 23%"}, {"frequency_cm-1": 150, "symmetry": "B1g", "relative_intensity": null, "raman_active": false, "kinetic_energy": "Sb 95%"}, {"frequency_cm-1": 156, "symmetry": "A2g", "relative_intensity": null, "raman_active": false, "kinetic_energy": "Sb 95%"}, {"frequency_cm-1": 183, "symmetry": "B2g", "relative_intensity": null, "raman_active": false, "kinetic_energy": "Sr 99%"}, {"frequency_cm-1": 201, "symmetry": "E1g", "relative_intensity": null, "raman_active": true, "kinetic_energy": "O 98%"}, {"frequency_cm-1": 215, "symmetry": "E2g", "relative_intensity": null, "raman_active": true, "kinetic_energy": "O 96%"}, {"frequency_cm-1": 267, "symmetry": "A2u (∥ c)", "relative_intensity": 0, "raman_active": false, "kinetic_energy": "O 81%"}, {"frequency_cm-1": 274, "symmetry": "B1u", "relative_intensity": null, "raman_active": false, "kinetic_energy": "O 94%"}, {"frequency_cm-1": 292, "symmetry": "B2g", "relative_intensity": null, "raman_active": false, "kinetic_energy": "O 100%"}, {"frequency_cm-1": 302, "symmetry": "E2u", "relative_intensity": null, "raman_active": false, "kinetic_energy": "O 86%"}, {"frequency_cm-1": 306, "symmetry": "A1g", "relative_intensity": null, "raman_active": true, "kinetic_energy": "O 100%"}, {"frequency_cm-1": 312, "symmetry": "E1u (⊥ c)", "relative_intensity": 52, "raman_active": false, "kinetic_energy": "O 86%"}, {"frequency_cm-1": 316, "symmetry": "E1g", "relative_intensity": null, "raman_active": true, "kinetic_energy": "Sb 94%"}, {"frequency_cm-1": 319, "symmetry": "E2g", "relative_intensity": null, "raman_active": true, "kinetic_energy": "Sb 91%"}, {"frequency_cm-1": 501, "symmetry": "E1g", "relative_intensity": null, "raman_active": true, "kinetic_energy": "O 100%", "motion": "stretches Sb–O"}, {"frequency_cm-1": 509, "symmetry": "E2g", "relative_intensity": null, "raman_active": true, "kinetic_energy": "O 100%", "motion": "stretches Sb–O"}, {"frequency_cm-1": 518, "symmetry": "E2u", "relative_intensity": null, "raman_active": false, "kinetic_energy": "O 88%", "motion": "stretches Sb–O"}, {"frequency_cm-1": 533, "symmetry": "E1u (⊥ c)", "relative_intensity": 100, "raman_active": false, "kinetic_energy": "O 88%", "motion": "stretches Sb–O"}, {"frequency_cm-1": 550, "symmetry": "E2u", "relative_intensity": null, "raman_active": false, "kinetic_energy": "O 97%", "motion": "stretches Sb–O"}, {"frequency_cm-1": 553, "symmetry": "E1u (⊥ c)", "relative_intensity": 25, "raman_active": false, "kinetic_energy": "O 98%", "motion": "stretches Sb–O"}, {"frequency_cm-1": 584, "symmetry": "A2u (∥ c)", "relative_intensity": 41, "raman_active": false, "kinetic_energy": "O 74%, Sb 26%", "motion": "stretches Sb–O"}, {"frequency_cm-1": 603, "symmetry": "B1g", "relative_intensity": null, "raman_active": false, "kinetic_energy": "O 95%", "motion": "stretches Sb–O"}, {"frequency_cm-1": 607, "symmetry": "A2g", "relative_intensity": null, "raman_active": false, "kinetic_energy": "O 95%", "motion": "stretches Sb–O"}, {"frequency_cm-1": 661, "symmetry": "A1u", "relative_intensity": null, "raman_active": false, "kinetic_energy": "O 100%", "motion": "stretches Sb–O"}, {"frequency_cm-1": 661, "symmetry": "E1g", "relative_intensity": null, "raman_active": true, "kinetic_energy": "O 96%", "motion": "stretches Sb–O"}, {"frequency_cm-1": 663, "symmetry": "B2g", "relative_intensity": null, "raman_active": false, "kinetic_energy": "O 99%", "motion": "stretches Sb–O"}, {"frequency_cm-1": 663, "symmetry": "A1g", "relative_intensity": null, "raman_active": true, "kinetic_energy": "O 100%", "motion": "stretches Sb–O"}, {"frequency_cm-1": 663, "symmetry": "B2u", "relative_intensity": null, "raman_active": false, "kinetic_energy": "O 100%", "motion": "stretches Sb–O"}, {"frequency_cm-1": 665, "symmetry": "E2g", "relative_intensity": null, "raman_active": true, "kinetic_energy": "O 96%", "motion": "stretches Sb–O"}, {"frequency_cm-1": 688, "symmetry": "B1u", "relative_intensity": null, "raman_active": false, "kinetic_energy": "O 78%, Sb 22%", "motion": "stretches Sb–O"}]}, "structure": {"cell": {"a": 5.279, "c": 10.892}, "sites": [["Sr", "2a", 0, 0, 0.25], ["Sb", "4d", "1/3", "2/3", 0], ["O", "12k", 0.3763, 0, 0.1016]], "relaxed_in": "r²SCAN", "starting_structure": "a guess, made by putting other elements into another crystal's structure, and relaxing or resizing it with learned potentials"}, "ground_state": {"method": "r²SCAN", "program": "dft", "energy_above_hull_meV_per_atom": 0, "magnetic_order": "none"}, "notes_on_the_results": {"notes": ["By symmetry, the optical modes are 2A1g + 4E1g + 5E2g, seen in Raman spectra alone; 3A2u + 4E1u, seen in infrared spectra alone; and A1u + 2A2g + 2B1g + 3B1u + 3B2g + B2u + 4E2u, seen in neither.", "The Born charges, as means over directions and each element's atoms, are 2.63 for Sr, 4.23 for Sb and −1.85 for O. A line's dipole needn't follow from the mean Born charges, since their principal values run from 2.84 to 4.93 for Sb and from −2.47 to −1.17 for O."]}, "run_times": {"this_property": ["r²SCAN DFPT Γ-point phonons, permittivity and Born charges with their ground state (18 atoms, 75 k-points, further k-points of its own for the field's response): 40 s on 16 vCPUs (Intel Xeon)."]}}